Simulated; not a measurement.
{"material": "amorphous Si₅₇Y₄₃ oxide", "family": "silicate, aluminate and oxynitride glasses", "design": {"Al": 0, "Mg": 0, "Sr": 0, "La": 0, "Y": 43, "Sc": 0, "Ta": 0, "Ti": 0, "nitrogen": 0}, "nominal_atomic_percent": {"Si": 20.47, "Y": 15.44, "O": 64.09}, "method": "One small cell of this glass, which a learned potential quenched from the melt. r²SCAN in the DFT code relaxed the atoms without spin, in a cell whose volume the potential had set, and HSE06 was run on the result. A gap lies between a cell's highest filled and lowest empty levels at Γ, so tail and defect states count. The formation energy is from the elements' crystals and O₂ and N₂ molecules, with no correction. The quench is many orders of magnitude faster than any real melt's, and the glass has no hydrogen or pores, so a deposited film may be denser or lighter. This composition may crystallise or unmix when it is really melted.", "check_against_measurements": "None of these values has been checked against measurements.", "atoms_in_the_cell": {"O": 50, "Si": 16, "Y": 12}, "shows_crystalline_order": false, "formation_energy_ev_per_atom": -3.276, "r2scan_gap_ev": 4.664, "hse06_gap_ev": 5.725, "relaxation": {"converged": true, "steps": 6, "energy_change_ev": -0.109, "largest_force_left_ev_per_angstrom": 0.05}, "structure_from_the_learned_potential": {"cubic_cell_side_angstrom": 10.227, "positions_angstrom": {"O": [[5.143, 0.261, 7.633], [1.511, 4.507, 8.329], [2.738, 3.805, 5.323], [1.251, 8.81, 2.637], [6.334, 2.188, 8.753], [6.871, 9.776, 4.578], [6.547, 8.576, 2.092], [6.923, 2.269, 3.85], [2.599, 1.38, 7.454], [3.164, 6.145, 6.809], [3.718, 2.367, 3.295], [1.518, 8.146, 6.4], [0.892, 0.141, 5.264], [4.851, 9.232, 0.114], [5.146, 4.926, 7.886], [8.782, 1.043, 9.805], [7.384, 1.329, 6.45], [6.079, 0.949, 1.101], [5.154, 2.628, 6.432], [5.457, 7.35, 6.514], [2.563, 8.141, 0.52], [8.539, 8.464, 9.965], [9.679, 6.633, 2.375], [0.559, 9.678, 0.048], [3.122, 7.33, 4.372], [0.398, 4.858, 0.692], [0.058, 2.546, 6.11], [9.33, 8.312, 5.282], [1.0, 1.991, 3.486], [2.457, 0.536, 1.466], [1.045, 5.996, 5.052], [9.514, 6.646, 8.057], [8.034, 4.964, 6.224], [7.074, 6.724, 8.537], [8.581, 4.219, 2.434], [8.841, 10.113, 1.828], [3.06, 9.238, 8.352], [9.847, 9.728, 7.451], [9.347, 3.726, 8.673], [7.084, 6.875, 4.292], [4.445, 9.658, 2.794], [8.339, 5.834, 0.216], [6.76, 3.359, 0.596], [4.249, 7.039, 9.018], [4.928, 4.719, 4.025], [8.96, 1.056, 4.309], [4.155, 2.657, 0.023], [3.696, 9.829, 5.642], [2.628, 4.609, 2.709], [1.019, 2.552, 10.002]], "Si": [[5.689, 2.24, 0.086], [3.7, 8.425, 9.583], [5.984, 1.571, 7.262], [2.253, 6.902, 5.688], [9.244, 5.354, 1.501], [5.484, 9.632, 1.54], [3.544, 3.885, 3.927], [4.619, 6.432, 7.561], [0.188, 1.588, 4.802], [7.4, 1.049, 4.828], [0.239, 9.091, 6.136], [9.171, 9.872, 0.255], [3.559, 0.071, 7.2], [8.493, 7.029, 9.262], [1.691, 9.389, 1.188], [0.511, 4.008, 9.502]], "Y": [[6.988, 4.555, 4.275], [3.397, 3.554, 7.301], [2.752, 0.421, 3.791], [0.195, 1.368, 8.228], [7.162, 4.44, 8.774], [1.651, 6.571, 2.849], [7.723, 7.161, 6.409], [10.206, 4.772, 6.617], [8.427, 8.4, 3.207], [8.102, 2.035, 1.878], [2.465, 2.709, 1.45], [5.22, 8.228, 4.384]]}}, "structure_relaxed_by_dft": {"cubic_cell_side_angstrom": 10.227, "positions_angstrom": {"O": [[5.166, 0.246, 7.646], [1.49, 4.415, 8.332], [2.708, 3.773, 5.315], [1.197, 8.789, 2.614], [6.306, 2.227, 8.733], [6.876, 9.775, 4.602], [6.567, 8.583, 2.093], [6.929, 2.261, 3.858], [2.606, 1.36, 7.455], [3.169, 6.142, 6.802], [3.754, 2.392, 3.283], [1.546, 8.159, 6.402], [0.936, 0.16, 5.262], [4.871, 9.202, 0.112], [5.163, 4.932, 7.841], [8.766, 1.008, 9.704], [7.389, 1.348, 6.454], [6.057, 0.948, 1.096], [5.129, 2.578, 6.388], [5.463, 7.354, 6.508], [2.56, 8.152, 0.528], [8.566, 8.45, 9.994], [9.664, 6.618, 2.396], [0.564, 9.721, 0.049], [3.122, 7.321, 4.366], [0.391, 4.879, 0.682], [0.035, 2.533, 6.113], [9.371, 8.319, 5.265], [1.014, 2.019, 3.498], [2.459, 0.535, 1.496], [1.046, 6.003, 5.078], [9.509, 6.644, 8.074], [8.025, 4.983, 6.234], [7.062, 6.742, 8.536], [8.579, 4.206, 2.411], [8.834, 10.156, 1.793], [3.075, 9.232, 8.352], [9.863, 9.723, 7.432], [9.309, 3.752, 8.687], [7.113, 6.881, 4.286], [4.443, 9.641, 2.793], [8.315, 5.838, 0.223], [6.725, 3.349, 0.597], [4.247, 7.017, 9.023], [4.914, 4.733, 4.095], [8.971, 1.015, 4.323], [4.137, 2.636, 10.225], [3.725, 9.818, 5.653], [2.644, 4.622, 2.72], [0.957, 2.536, 10.053]], "Si": [[5.667, 2.229, 0.067], [3.695, 8.41, 9.588], [5.982, 1.572, 7.252], [2.264, 6.909, 5.687], [9.236, 5.359, 1.496], [5.483, 9.623, 1.543], [3.543, 3.889, 3.939], [4.628, 6.439, 7.552], [0.197, 1.585, 4.797], [7.412, 1.046, 4.843], [0.272, 9.105, 6.118], [9.172, 9.888, 0.228], [3.584, 0.065, 7.205], [8.476, 7.027, 9.265], [1.677, 9.397, 1.196], [0.475, 3.978, 9.515]], "Y": [[6.965, 4.591, 4.284], [3.405, 3.535, 7.273], [2.795, 0.464, 3.812], [0.245, 1.354, 8.202], [7.138, 4.462, 8.778], [1.642, 6.572, 2.874], [7.741, 7.195, 6.412], [10.195, 4.764, 6.647], [8.457, 8.44, 3.209], [8.047, 2.033, 1.888], [2.472, 2.707, 1.451], [5.232, 8.242, 4.386]]}}, "run_times": ["a learned potential's quench at 7 K/ps in LAMMPS, 4 melts to a run, 4 runs (401 atoms): 3,517 to 3,885 s each on 4 vCPUs (AMD EPYC).", "a learned potential's quench of 6 small cells in LAMMPS (78 atoms): 255 s on 4 vCPUs (AMD EPYC).", "r²SCAN relaxation, 6 runs (78 atoms): 23 to 59 s each on 16 vCPUs (AMD EPYC, Intel Xeon).", "r²SCAN single point, 6 runs (78 atoms): 5 to 14 s each on 16 vCPUs (AMD EPYC, Intel Xeon).", "HSE06 single point, 6 runs (78 atoms): 13 to 38 s each on 16 vCPUs (AMD EPYC, Intel Xeon)."]}